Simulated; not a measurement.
{"property": "segregation of a dopant, solute or vacancy to a planar fault", "host": "AlP", "host_structure": "zinc-blende", "fault": "intrinsic stacking fault on (1 1 1)", "guest": "Ti on a site of Al, at a charge of +1", "series": ["Guests on sites of Al at the intrinsic stacking fault on (1 1 1) in zinc-blende AlP"], "definition": "A segregation energy is that of the cell with the guest at a site, less that with it at the reference, 12.3 Å from the fault's middle. A negative one means that the fault binds the guest. The cell has a uniform background of opposite charge, and no free carriers. The record is for this charge alone, which needn't be the stable one. The fault is polar: in r²SCAN an electron's potential energy steps by +0.069 eV across it, as the height rises towards the cation face. So a positive guest lies 0.069 eV higher anywhere below the fault, until free carriers screen the step. Its energies are shifted to count from the crystal on the other side, with the repeated cell's own field taken out. Every method takes r²SCAN's step, so they agree more than they otherwise would. ", "method": "r²SCAN in VASP 6.6.1, with plane waves and PAW, in a fixed periodic cell of 192 sites, in which the faults lie 25 Å apart and the guest 13.4 Å from its images. The learned potential PET-MAD, which knows no charge, relaxed 24 starts, with the guest or its neighbours pushed off each site. r²SCAN relaxed every atom, from each ideal site, shaken and without symmetry. It took the PAW files P, Al and Ti_sv, and our own optimiser moved the atoms. Any Bader charges are critic2's, on VASP's grid, and any moments are within the PAW spheres. The plane waves had a cutoff of 350 eV, with Gaussian smearing of 0.01 eV, and energies are taken to zero width. The k-mesh was 2×2×1, shifted off Γ. Each final structure was run with and without spin, unless it had closed shells and a gap of over 0.4 eV, and the lower state kept. HSE06 and PBEsol repeated the main sites as single points on r²SCAN's structures, at 350 and 350 eV. The structures were scaled by 1.000 for PBEsol, which brings the pure host to that functional's own volume. HSE06 began from r²SCAN's spin, at the one k-point (¼, ¼, ¼) and with a coarser grid for the orbitals, and its energies add r²SCAN's change from those to its own mesh and grid. There is no spin–orbit coupling, and no vibration or temperature. Neighbours are listed out to 2.89 Å, or to 1.22 times the nearest one's distance if that is more. The clean fault's and the perfect crystal's values are from smaller cells, with their own meshes and cutoffs. VASP's warning BRMIX is harmless where it comes from starting a charged cell with neutral atoms' densities.", "known_errors": "No segregation energy has been checked against a measurement. Wider or longer cells moved ten guests' energies by 0.003 eV (3%) on average, and at most by 0.019. A search with about three times the starts, and harder shakes, changed one of 32 cases drawn at random by over 0.01 eV: an interstitial H, by 0.08. None of those guests had a lone pair. Any checks and tests that are quoted were made in another program, our DFT code, on like cells. On 33 cases in semiconductors, the two programs' segregation energies differed on average by 0.005 eV (2%) in r²SCAN and 0.004 (2%) in HSE06, and at most by 0.04 of 1.5 eV.", "segregation_energy_on_the_site_nearest_the_fault's_middle_eV": {"r2SCAN": 0.001, "HSE06": 0.003, "PBEsol": 0.007}, "agreement": "Every method is within 0.01 of zero.", "lowest_site_near_the_fault": {"height_ang": 3.56, "segregation_energy_eV": {"r2SCAN": -0.01, "HSE06": -0.007, "PBEsol": -0.004}}, "sites": [{"height_ang": 0.4, "segregation_energy_eV": {"r2SCAN": 0.001, "HSE06": 0.003, "PBEsol": 0.007}, "r2SCAN": {"without_the_guest": {"stacking": "hexagonal", "neighbours_ang": "3 P at 2.371, 1 P at 2.377"}, "neighbours_ang": "4 P at 2.399", "move_off_the_site_ang": 0.04, "bader_charge_e": 1.6, "gap_on_a_mesh_that_misses_the_band_edges_eV": 1.29}}, {"height_ang": -2.77, "segregation_energy_eV": {"r2SCAN": 0.035, "HSE06": 0.034, "PBEsol": 0.033}, "r2SCAN": {"without_the_guest": {"stacking": "hexagonal", "neighbours_ang": "3 P at 2.371, 1 P at 2.377"}, "neighbours_ang": "1 P at 2.388, 3 P at 2.399", "move_off_the_site_ang": 0.01, "bader_charge_e": 1.6, "gap_on_a_mesh_that_misses_the_band_edges_eV": 1.27}}, {"height_ang": 3.56, "segregation_energy_eV": {"r2SCAN": -0.01, "HSE06": -0.007, "PBEsol": -0.004}, "r2SCAN": {"without_the_guest": {"stacking": "cubic", "neighbours_ang": "4 P at 2.369"}, "neighbours_ang": "3 P at 2.396, 1 P at 2.405", "move_off_the_site_ang": 0.05, "bader_charge_e": 1.6, "gap_on_a_mesh_that_misses_the_band_edges_eV": 1.28}}, {"height_ang": -5.94, "segregation_energy_eV": {"r2SCAN": 0.066}, "r2SCAN": {"without_the_guest": {"stacking": "cubic", "neighbours_ang": "4 P at 2.369"}, "neighbours_ang": "4 P at 2.395", "move_off_the_site_ang": 0.0, "bader_charge_e": 1.6, "gap_on_a_mesh_that_misses_the_band_edges_eV": 1.22}}, {"height_ang": 9.88, "segregation_energy_eV": {"r2SCAN": 0.0}, "r2SCAN": {"without_the_guest": {"stacking": "cubic", "neighbours_ang": "4 P at 2.369"}, "neighbours_ang": "4 P at 2.396", "move_off_the_site_ang": 0.0, "bader_charge_e": 1.6, "gap_on_a_mesh_that_misses_the_band_edges_eV": 1.23}}, {"height_ang": -12.26, "role": "the reference", "stands_at_eV": 0.069, "r2SCAN": {"without_the_guest": {"stacking": "cubic", "neighbours_ang": "4 P at 2.369"}, "neighbours_ang": "4 P at 2.396", "move_off_the_site_ang": 0.0, "bader_charge_e": 1.6, "gap_on_a_mesh_that_misses_the_band_edges_eV": 1.2}}], "clean_fault_r2SCAN": {"energy_mJ_per_m2": 22.9, "expansion_along_the_normal_ang": 0.022, "volume_for_each_site_ang3": 20.5}, "perfect_crystal_r2SCAN": {"space_group": "F-43m (216)", "unstrained_cell_to_which_the_indices_refer": {"a_ang": 5.472, "b_ang": 5.472, "c_ang": 5.472, "alpha": 90.0, "beta": 90.0, "gamma": 90.0}, "bulk_modulus_at_fixed_shape_and_sites_GPa": 91, "unstrained_gap_on_its_own_denser_mesh_eV": 1.92}, "structures_r2SCAN": {"about": "The atoms are those nearest the guest, in Å from it, with z along the fault's normal.", "cell_ang": [[11.608, -6.702, 0.0], [0.0, 13.404, 0.0], [0.0, 0.0, 25.297]], "at_a_height_of_0.4_ang": ["Ti 0.000 0.000 0.000", "P -1.970 -1.139 -0.759", "P 0.000 0.000 2.399", "P 0.000 2.275 -0.760", "P 1.971 -1.139 -0.760", "Al 0.000 2.241 -3.165", "Al -1.943 -1.124 -3.165", "Al 1.943 -1.124 -3.165", "Al 1.971 3.371 0.059", "Al 3.906 0.020 0.059", "Al -3.906 0.020 0.059", "Al -1.971 3.371 0.059", "Al -1.935 -3.394 0.059", "Al 1.935 -3.394 0.059", "P 0.000 -0.003 -3.925", "Al 1.963 -1.134 3.209", "Al -1.964 -1.134 3.209", "Al 0.000 2.268 3.210"], "at_the_reference": ["Ti 0.000 0.000 0.000", "P -0.001 0.001 2.395", "P -1.956 1.129 -0.798", "P 1.956 1.130 -0.799", "P -0.001 -2.259 -0.799", "Al 1.931 3.389 0.016", "Al 3.900 -0.021 0.016", "Al -1.969 -3.366 0.016", "Al 1.968 -3.367 0.015", "Al -3.900 -0.021 0.016", "Al -1.932 3.388 0.016", "Al 1.932 1.116 -3.203", "Al 1.967 -1.135 3.176", "Al -0.001 -2.232 -3.203", "Al -1.934 1.116 -3.203", "Al -1.969 -1.135 3.176", "Al -0.001 2.273 3.176"]}, "run_times": ["r²SCAN relaxation of the perfect crystal, in VASP (2 atoms): 87 s on 16 vCPUs (Intel Xeon).", "r²SCAN relaxation of a fault, with single points of it and of the perfect crystal, in VASP, 2 runs (16 to 28 atoms): 332 to 987 s each on 32 vCPUs (AMD EPYC, Intel Xeon).", "a search of a guest's sites and forms on the learned potential PET-MAD (192 atoms): 96 s on 16 vCPUs (AMD EPYC).", "r²SCAN runs of the wide cell without a guest, in VASP, 2 runs (192 atoms): 494 to 2,170 s each on 32 vCPUs (AMD EPYC, Intel Xeon).", "r²SCAN relaxation and single point of a guest at one site, in VASP, 6 runs (192 atoms): 1,936 to 3,610 s each on 32 vCPUs (AMD EPYC, Intel Xeon).", "HSE06 single points on r²SCAN's structures, in VASP, 4 runs (192 atoms): 1,148 to 2,142 s each on 32 vCPUs (AMD EPYC, Intel Xeon).", "PBEsol search for the perfect crystal's volume, in VASP (2 atoms): 7 s on 16 vCPUs (Intel Xeon).", "PBEsol single points on r²SCAN's structures, in VASP, 4 runs (192 atoms): 260 to 324 s each on 32 vCPUs (AMD EPYC, Intel Xeon)."]}